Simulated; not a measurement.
{"formula": "SiTe2", "space_group": "P2_1/c", "property": "effective masses", "method": {"name": "r²SCAN+rVV10 without spin–orbit coupling or phonons, as the bare bands' conductivity masses, averaged over each edge's carriers at 300 K", "program": "The DFT code and BoltzTraP2 26.3.1", "known_error": "In our tests against HSE06 with spin–orbit coupling, r²SCAN's mean masses were 8% off for the electrons of 12 semiconductors and 13% off for the holes of nine, which were mostly too light."}, "notes": ["The layers lie in the bc plane.", "A carrier's mass is the harmonic mean over directions.", "The distance to the next band is the least at one k-point, among the states within 0.1 eV of the edge.", "Spin–orbit coupling on its heavy atoms can change the masses markedly.", "Coordinates of k are in the reciprocal axes of the conventional cell.", "The remaining notes are on the crystal's structure and ground state.", "Without spin–orbit coupling, a narrow gap in r²SCAN+rVV10 of a compound of Sb, Te, Hg or Tl can be too wide as well as too narrow.", "With spin–orbit coupling a gap in r²SCAN+rVV10 is usually too narrow, so it needn't be nearer the real one than the gap without."], "structure": {"cell": {"a": 6.697, "b": 9.222, "c": 6.615, "beta": 98.33}, "sites": [["Si", "4e", 0.1218, 0.1346, 0.1179], ["Te", "4e", 0.2521, 0.6063, 0.5048], ["Te", "4e", 0.2538, 0.132, 0.4941]], "relaxed_in": "r²SCAN+rVV10", "starting_structure": "a guess, made by putting other elements into another crystal's structure, and relaxing or resizing it with learned potentials"}, "values": {"electron_mass_mₑ": 0.47, "electron_masses_by_direction_mₑ": {"at 4° from the normal to the bc plane": 0.33, "at 4° from c": 0.54, "along b": 0.69}, "electron_mass_within_layers_mₑ": 0.6, "electron_density_of_states_mass_mₑ": 0.75, "effective_density_of_conduction_states_at_300_K_per_cm3": 1.6e+19, "conduction_bottom_at": "near k = (0.43, 0.01, −0.34)", "distance_to_the_next_conduction_band_eV": 0.16, "hole_mass_mₑ": 0.67, "hole_masses_by_direction_mₑ": {"at 3° from [10−1]": 0.47, "along b": 0.83, "at 3° from [101]": 0.88}, "hole_mass_within_layers_mₑ": 0.7, "hole_density_of_states_mass_mₑ": 0.68, "effective_density_of_valence_states_at_300_K_per_cm3": 1.4e+19, "valence_top_at": "Γ", "distance_to_the_next_valence_band_eV": 0.17}, "ground_state": {"method": "r²SCAN+rVV10", "program": "dft", "energy_above_hull_meV_per_atom": 7, "magnetic_order": "none"}, "notes_on_the_results": {"notes": ["The remaining notes are on the crystal's structure and ground state.", "The crystal lies 7 meV per atom above another structure of this formula, one built by analogy with a form of SiS₂, in space group P2_1/c too, whose strongest bonds, judged by their lengths, form a three-dimensional network."]}, "run_times": {"this_property": ["r²SCAN+rVV10 single point with band energies, 6 runs (12 atoms, 24 k-points): from 7 s (bands at 46 k-points) to 24 s (bands at 320 k-points) on 16 vCPUs (AMD EPYC), summing to 1.8 min.", "r²SCAN+rVV10 single point with band energies (12 atoms, 24 k-points, bands at 1 k-point): 9 s on 4 vCPUs (AMD EPYC).", "BoltzTraP2, band interpolation and Boltzmann transport (12 atoms, 6 bands, 789 irreducible k-points): 26 s on 4 vCPUs (AMD EPYC).", "Together these used 32 vCPU-minutes."]}}